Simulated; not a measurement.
{"material": "Pc Ag₂ZnSiS₄(010) on I-42d CuInS₂(101)", "family": "junctions of semiconductors and insulators", "design": {"substrate": "CuInS2", "film": "Ag2ZnSiS4", "fit": 1}, "method": "One abrupt interface between two stoichiometric slabs in vacuum, at 0 K, with the film strained to the substrate. Indices are on the axes of each space group's standard setting. Each crystal was relaxed beforehand in r²SCAN+rVV10 in VASP. The learned potential PET-MAD ranked its faces and endings, and with D3 chose the arrangement, and but for magnetic metals and some other magnets set the film's thinning and inner displacements and each slab's far face, which DFT holds as they are. r²SCAN+rVV10 in our DFT code (PAW, 480 eV, dipole correction) relaxed up to 6 Å on each side of the interface, and the same atoms of each slab alone, for up to three pairs of endings. The values are those of the pair with the highest work of separation less the cost of its two cuts, which is the potential's less what the bare slabs gain in DFT. Band edges are those of the unstrained bulk crystals in HSE06, plus any spin–orbit shift from r²SCAN in VASP, lined up by the atoms' potentials in each slab's middle, and followed to the interface along any field there.", "check_against_measurements": {"summary": "The valence offsets were compared with published measurements on 103 pairs, whatever face was measured, and the conduction offsets on 40, many of them derived from measured gaps. They were 0.91 and 0.93 eV off (root mean square). Half of the valence offsets were within 0.38 eV, but 19 missed by over 1 eV, and the worst by 3.9 eV. Sorted afterwards, those with a face that is said to be made neutral by a partly filled plane, or with a warning of a field, did no better than predicting no change, and those with a gap of over 6 eV were about 1.2 eV off. The work and the dipole are unchecked. About a fifth of the library was added after this comparison: most of its magnets, ordered alloys and semimetals, every crystal of over 24 atoms, and those with Pr, Nd or a noble gas.", "properties": {"valence offset": {"bar": "missed, with a mean error in a change of 0.92 eV, against a bar of 0.35 and 1.76 for predicting no change", "least_change_taken_as_resolved": "0.95 eV"}, "conduction offset": {"bar": "missed, with a mean error in a change of 0.70 eV, against a bar of 0.35 and 1.42 for predicting no change", "least_change_taken_as_resolved": "0.95 eV"}}}, "known_limit": "Our DFT code often warns that a k-mesh, which is shifted off Γ, lacks the crystal's symmetry. For 107 bulk crystals with that warning, the HSE06 gaps were within 0.1 eV of VASP's. Its effect on the slabs is untested.", "warnings": ["Nothing tests how far the two crystals would react in time, or whether this interface could be grown. Other faces, endings or oxygen contents can give very different values."], "substrate": {"formula": "CuInS2", "space_group": "I-42d", "lattice_lengths_A": [5.497, 5.497, 11.102], "face": "(101)", "cells_in_the_ending": 1, "outer_planes_before_relaxing": "S, In at 0.8 Å, S at 1.4 Å, In at 2.0 Å", "on_the_relaxed_bare_face": "each element's outermost atom lies at a depth of 0.0 Å for S, 1.3 Å for In and 3.1 Å for Cu", "hse06_gap_eV": 1.19, "r2scan_rvv10_gap_without_spin_orbit_coupling_eV": 0.36, "spin_orbit_coupling_included": true, "bare_ionisation_energy_eV": 5.99, "bare_electron_affinity_eV": 4.8}, "film": {"formula": "Ag2ZnSiS4", "space_group": "Pc", "lattice_lengths_A": [6.402, 6.529, 10.095], "face": "(010)", "cells_in_the_ending": 1, "outer_planes_before_relaxing": "AgZnS₂, SiS at 1.0 Å, AgS at 1.3 Å", "on_the_relaxed_bare_face": "each element's outermost atom lies at a depth of 0.0 Å for S, 0.9 Å for Ag, 1.1 Å for Zn and 1.2 Å for Si", "note": "The lattice lengths are the unstrained crystal's, and the bare levels the strained film's.", "hse06_gap_eV": 2.98, "r2scan_rvv10_gap_without_spin_orbit_coupling_eV": 2.24, "spin_orbit_coupling_included": true, "bare_ionisation_energy_eV": 6.64, "bare_electron_affinity_eV": 3.66}, "fit": "2 cells of Ag₂ZnSiS₄(010) on 3 of CuInS₂(101), with [201] along [1-3-1], in 102.2 Å² and 216 atoms; the film is strained by +5.0% and −3.3% in the plane and −1.3% along its normal", "values": {"valence_offset_eV": -1.03, "conduction_offset_eV": 0.77, "work_of_separation_J_per_m2": 0.57, "shortest_distance_across_A": 2.3, "interface_dipole_eV": -0.37, "alignment": "straddling (type I), with the lower conduction edge in CuInS₂ and the higher valence edge in CuInS₂"}, "standard_errors": {"work_of_separation_J_per_m2": 0.02, "valence_offset_eV": 0.18, "conduction_offset_eV": 0.18, "interface_dipole_eV": 0.22, "shortest_distance_across_A": 0.03}, "definitions": {"valence_offset_eV": "The film's valence edge less the substrate's.", "conduction_offset_eV": "The film's conduction edge less the substrate's.", "work_of_separation_J_per_m2": "The energy to part the interface into two relaxed slabs, with the film still strained.", "shortest_distance_across_A": "The shortest distance between an atom of the substrate and one of the film.", "interface_dipole_eV": "How far joining raises the film's levels against the substrate's, from where a common vacuum level puts them.", "standard_errors": "Rough allowances for tied endings, a field in a slab, charge in r²SCAN's bands or a semimetal's gap on the k-mesh. They aren't statistical, and leave out the method's own error."}, "search": ["the learned potential PET-MAD, with D3's dispersion, relaxed 64 placings of 2 pairs of endings, and has a work of separation of 0.55 J/m² for this one", "CuInS₂ ends, before relaxing and in one cell of its face, in S, In at 0.8 Å, S at 1.4 Å, In at 2.0 Å", "Ag₂ZnSiS₄ ends, before relaxing and in one cell of its face, in AgZnS₂, SiS at 1.0 Å, AgS at 1.3 Å"], "other_endings": ["in the same DFT with CuInS₂ ending in Cu, S at 0.6 Å, Cu at 1.2 Å, S at 1.7 Å, which ranks 0.05 J/m² behind: valence offset −0.67 eV, conduction offset +1.12 eV, dipole +0.06 eV and work of separation 0.52 J/m², with a bare ionisation energy of 5.90 eV for CuInS₂ and S–Cu nearest across (its joined cell's furthest atom, of S, moved 0.67 Å)", "another pair of endings ties with the first, in this ranking or in the potential's alone, so its values could have come first"], "bonding": "shortest distance across 2.30 Å (Zn–S, the film's atom first); contacts within 1.17 times their covalent radii and 0.7 Å of both atoms' shortest: Zn–S 2.0 per nm² at 2.30–2.41 Å, Ag–S 1.0 per nm² at 2.54 Å, S–In 2.9 per nm² at 2.56–2.83 Å", "structure": {"cell_A": [[8.246, 6.194, 0.0], [-8.246, 6.194, 0.0], [0.0, 0.0, 57.6]], "symbols": "Cu S Cu S In S In S Cu S Cu S In S In S Cu S Cu S In S In S Cu S Cu S In S In S Cu S Cu S In S In S Cu S Cu S In S In S Cu S Cu S In S In S Cu S Cu S In S In S Cu S Cu S In S In S Cu S Cu S In S In S Cu S Cu S In S In S Cu S Cu S In S In S Cu S Cu S In S In S Cu S Cu S In S In S Cu S Cu S In S In S S Ag S Zn S Si Ag S S Ag Si S Zn S Ag S S Ag S Zn S Si Ag S S Ag Si S Zn S Ag S S Ag S Zn S Si Ag S S Ag Si S Zn S Ag S S Ag S Zn S Si Ag S S Ag Si S Zn S Ag S S Ag S Zn S Si Ag S S Ag Si S Zn S Ag S S Ag S Zn S Si Ag S S Ag Si S Zn S Ag S", "substrate_atoms": 120, "positions_from_the_learned_potential_A": [[2.74, 6.86, 7.93], [-1.28, 8.25, 7.3], [3.06, 9.61, 8.59], [-4.26, 5.57, 8.76], [-0.1, 7.64, 9.35], [1.48, 9.43, 10.13], [0.0, 11.35, 10.71], [-1.35, 7.05, 11.45], [2.76, 8.82, 11.94], [-4.28, 4.49, 12.55], [-0.0, 6.34, 13.16], [1.37, 8.12, 13.64], [-0.0, 10.05, 14.39], [-6.71, 5.71, 15.01], [2.75, 7.56, 15.63], [-4.12, 3.29, 16.39], [-5.5, 5.07, 16.86], [1.21, 6.92, 17.47], [-0.0, 8.78, 18.09], [1.37, 10.56, 18.56], [2.75, 6.29, 19.32], [-1.21, 8.14, 19.94], [2.75, 10.0, 20.55], [-4.12, 5.73, 21.31], [-0.0, 7.51, 21.78], [1.21, 9.36, 22.4], [-0.0, 11.22, 23.02], [-1.37, 6.81, 23.49], [2.75, 8.73, 24.25], [-3.96, 4.39, 24.86], [0.0, 6.24, 25.48], [1.35, 8.18, 26.22], [-0.06, 9.94, 26.79], [-6.95, 5.54, 27.32], [2.73, 7.45, 27.91], [-1.39, 9.27, 28.54], [-5.22, 4.98, 29.07], [1.53, 6.84, 29.75], [0.13, 8.72, 30.49], [1.46, 10.79, 30.89], [-2.75, 6.86, 7.93], [1.46, 2.06, 7.3], [-2.44, 9.61, 8.59], [6.74, 5.57, 8.76], [-5.6, 7.64, 9.35], [4.22, 3.24, 10.13], [2.75, 5.15, 10.71], [-6.85, 7.05, 11.45], [-2.74, 8.82, 11.94], [-1.53, 10.68, 12.55], [-5.5, 6.34, 13.16], [-4.12, 8.12, 13.64], [2.75, 3.85, 14.39], [4.28, 5.71, 15.01], [-2.75, 7.56, 15.63], [-1.37, 9.48, 16.39], [5.5, 5.07, 16.86], [-4.28, 6.92, 17.47], [2.75, 2.58, 18.09], [4.12, 4.37, 18.56], [-2.75, 6.29, 19.32], [1.53, 1.95, 19.94], [-2.75, 10.0, 20.55], [6.87, 5.73, 21.31], [-5.5, 7.51, 21.78], [3.96, 3.17, 22.4], [2.75, 5.02, 23.02], [-6.87, 6.81, 23.49], [-2.75, 8.73, 24.25], [-1.21, 10.58, 24.86], [-5.5, 6.24, 25.48], [-4.14, 8.18, 26.23], [2.67, 3.71, 26.76], [3.92, 5.57, 27.28], [-2.78, 7.52, 27.97], [1.2, 3.04, 28.42], [5.38, 4.98, 29.2], [-3.98, 6.95, 29.84], [2.63, 2.48, 30.35], [3.88, 4.44, 31.12], [-0.01, 0.66, 7.93], [4.21, 8.25, 7.3], [0.31, 3.42, 8.59], [1.24, 5.57, 8.76], [5.39, 7.64, 9.35], [-1.27, 3.24, 10.13], [-2.75, 5.15, 10.71], [4.14, 7.05, 11.45], [0.01, 2.63, 11.94], [1.21, 4.49, 12.55], [5.5, 6.34, 13.16], [-1.37, 1.93, 13.64], [-2.75, 3.85, 14.39], [-1.21, 5.71, 15.01], [-0.0, 1.36, 15.63], [1.37, 3.29, 16.39], [0.0, 5.07, 16.86], [6.71, 6.92, 17.47], [-2.75, 2.58, 18.09], [-1.37, 4.37, 18.56], [-0.0, 0.1, 19.32], [4.28, 8.14, 19.94], [-0.0, 3.8, 20.55], [1.37, 5.73, 21.31], [5.5, 7.51, 21.78], [-1.53, 3.17, 22.4], [-2.75, 5.02, 23.02], [4.12, 6.81, 23.49], [-0.0, 2.54, 24.25], [1.53, 4.39, 24.86], [5.5, 6.24, 25.48], [-1.37, 1.96, 26.22], [-2.79, 3.73, 26.75], [-1.61, 5.65, 27.22], [-0.04, 1.13, 27.91], [4.22, 9.08, 28.49], [-0.04, 5.12, 29.07], [7.1, 6.62, 29.79], [-2.28, 2.48, 30.34], [-1.78, 4.78, 30.72], [-5.29, 5.03, 50.3], [2.39, 9.02, 49.38], [-1.76, 11.02, 49.86], [-1.73, 8.89, 49.21], [4.62, 7.7, 49.36], [4.61, 5.55, 49.13], [0.81, 11.57, 49.0], [0.27, 1.74, 48.66], [-3.77, 5.0, 47.03], [-3.77, 8.66, 46.97], [0.44, 2.45, 46.64], [0.56, 10.77, 46.54], [-5.69, 5.53, 45.85], [-5.99, 7.85, 45.85], [6.6, 5.6, 45.82], [-1.4, 1.9, 45.71], [-5.5, 4.99, 43.57], [2.46, 8.7, 43.45], [6.35, 4.77, 43.41], [-1.61, 8.66, 43.45], [4.67, 7.68, 42.74], [4.55, 5.57, 42.59], [0.39, 11.73, 42.45], [0.31, 1.87, 42.29], [-3.8, 4.97, 40.55], [-3.75, 8.64, 40.4], [0.42, 2.47, 40.24], [0.55, 10.78, 40.1], [-5.73, 5.56, 39.39], [2.22, 1.67, 39.42], [6.58, 5.62, 39.38], [-1.39, 1.9, 39.27], [-5.51, 4.95, 37.14], [2.33, 8.66, 36.95], [-1.97, 10.9, 37.04], [-1.61, 8.62, 37.01], [4.63, 7.64, 36.47], [4.49, 5.53, 36.23], [0.33, 11.86, 36.45], [0.27, 1.93, 35.74], [-3.91, 5.07, 33.98], [-4.58, 8.69, 34.17], [0.17, 2.5, 33.67], [0.54, 10.72, 34.16], [-5.98, 5.34, 32.92], [1.88, 1.55, 32.69], [6.72, 5.64, 33.38], [-1.75, 1.91, 32.97], [2.95, 5.03, 50.3], [2.39, 2.82, 49.38], [-1.76, 4.83, 49.86], [-1.73, 2.69, 49.21], [-3.63, 7.7, 49.36], [-3.64, 5.55, 49.13], [0.81, 5.37, 49.0], [0.27, 7.94, 48.66], [4.47, 5.0, 47.03], [4.47, 8.66, 46.97], [0.44, 8.65, 46.64], [0.56, 4.58, 46.54], [2.55, 5.53, 45.85], [2.25, 7.85, 45.85], [-1.64, 5.6, 45.82], [-1.4, 8.1, 45.71], [2.74, 4.99, 43.57], [2.46, 2.51, 43.45], [-1.9, 4.77, 43.41], [-1.61, 2.46, 43.45], [-3.58, 7.68, 42.74], [-3.69, 5.57, 42.59], [0.39, 5.54, 42.45], [0.31, 8.06, 42.29], [4.44, 4.97, 40.55], [4.5, 8.64, 40.4], [0.42, 8.67, 40.24], [0.55, 4.59, 40.1], [2.52, 5.56, 39.39], [2.22, 7.86, 39.42], [-1.66, 5.62, 39.38], [-1.39, 8.1, 39.27], [2.67, 4.94, 37.16], [2.42, 2.43, 36.97], [-1.97, 4.77, 36.91], [-1.62, 2.47, 37.01], [-3.59, 7.68, 36.24], [-3.76, 5.57, 36.08], [0.37, 5.32, 35.9], [0.23, 7.85, 35.86], [4.43, 4.9, 34.2], [4.23, 8.75, 34.25], [0.46, 8.6, 33.88], [0.56, 4.58, 33.46], [2.61, 5.57, 32.87], [2.25, 7.86, 32.98], [-1.68, 5.84, 33.05], [-1.21, 8.27, 32.59]], "relaxed_positions_A": [[2.74, 6.86, 7.93], [-1.28, 8.25, 7.3], [3.06, 9.61, 8.59], [-4.26, 5.57, 8.76], [-0.1, 7.64, 9.35], [1.48, 9.43, 10.13], [0.0, 11.35, 10.71], [-1.35, 7.05, 11.45], [2.76, 8.82, 11.94], [-4.28, 4.49, 12.55], [0.0, 6.34, 13.16], [1.37, 8.12, 13.64], [0.0, 10.05, 14.39], [-6.71, 5.71, 15.01], [2.75, 7.56, 15.63], [-4.12, 3.29, 16.39], [-5.5, 5.07, 16.86], [1.21, 6.92, 17.47], [0.0, 8.78, 18.09], [1.37, 10.56, 18.56], [2.75, 6.29, 19.32], [-1.21, 8.14, 19.94], [2.75, 10.0, 20.55], [-4.12, 5.73, 21.31], [0.0, 7.51, 21.78], [1.21, 9.36, 22.4], [0.0, 11.22, 23.02], [-1.37, 6.81, 23.49], [2.75, 8.73, 24.25], [-3.96, 4.39, 24.86], [0.0, 6.24, 25.48], [1.35, 8.18, 26.23], [-0.05, 9.94, 26.77], [-6.96, 5.56, 27.32], [2.7, 7.43, 27.93], [-1.38, 9.26, 28.53], [-5.23, 5.01, 29.05], [1.54, 6.85, 29.81], [0.11, 8.73, 30.49], [1.47, 10.79, 30.9], [-2.75, 6.86, 7.93], [1.46, 2.06, 7.3], [-2.44, 9.61, 8.59], [6.74, 5.57, 8.76], [-5.6, 7.64, 9.35], [4.22, 3.24, 10.13], [2.75, 5.15, 10.71], [-6.85, 7.05, 11.45], [-2.74, 8.82, 11.94], [-1.53, 10.68, 12.55], [-5.5, 6.34, 13.16], [-4.12, 8.12, 13.64], [2.75, 3.85, 14.39], [4.28, 5.71, 15.01], [-2.75, 7.56, 15.63], [-1.37, 9.48, 16.39], [5.5, 5.07, 16.86], [-4.28, 6.92, 17.47], [2.75, 2.58, 18.09], [4.12, 4.37, 18.56], [-2.75, 6.29, 19.32], [1.53, 1.95, 19.94], [-2.75, 10.0, 20.55], [6.87, 5.73, 21.31], [-5.5, 7.51, 21.78], [3.96, 3.17, 22.4], [2.75, 5.02, 23.02], [-6.87, 6.81, 23.49], [-2.75, 8.73, 24.25], [-1.21, 10.58, 24.86], [-5.5, 6.24, 25.48], [-4.13, 8.18, 26.24], [2.68, 3.71, 26.75], [3.92, 5.58, 27.3], [-2.78, 7.5, 27.98], [1.22, 3.04, 28.42], [5.4, 4.99, 29.19], [-3.95, 6.94, 29.88], [2.66, 2.48, 30.34], [3.91, 4.44, 31.13], [-0.01, 0.66, 7.93], [4.21, 8.25, 7.3], [0.31, 3.42, 8.59], [1.24, 5.57, 8.76], [5.39, 7.64, 9.35], [-1.27, 3.24, 10.13], [-2.75, 5.15, 10.71], [4.14, 7.05, 11.45], [0.01, 2.63, 11.94], [1.21, 4.49, 12.55], [5.5, 6.34, 13.16], [-1.37, 1.93, 13.64], [-2.75, 3.85, 14.39], [-1.21, 5.71, 15.01], [0.0, 1.36, 15.63], [1.37, 3.29, 16.39], [0.0, 5.07, 16.86], [6.71, 6.92, 17.47], [-2.75, 2.58, 18.09], [-1.37, 4.37, 18.56], [0.0, 0.1, 19.32], [4.28, 8.14, 19.94], [0.0, 3.8, 20.55], [1.37, 5.73, 21.31], [5.5, 7.51, 21.78], [-1.53, 3.17, 22.4], [-2.75, 5.02, 23.02], [4.12, 6.81, 23.49], [0.0, 2.54, 24.25], [1.53, 4.39, 24.86], [5.5, 6.24, 25.48], [-1.37, 1.96, 26.23], [-2.78, 3.73, 26.74], [-1.6, 5.65, 27.24], [-0.04, 1.14, 27.92], [4.18, 9.1, 28.46], [-0.02, 5.12, 29.08], [7.11, 6.64, 29.8], [-2.34, 2.48, 30.27], [-1.76, 4.74, 30.74], [-5.29, 5.04, 50.33], [2.39, 9.03, 49.41], [-1.76, 11.04, 49.88], [-1.73, 8.9, 49.24], [4.62, 7.71, 49.38], [4.61, 5.56, 49.15], [0.81, 11.58, 49.03], [0.27, 1.76, 48.69], [-3.77, 5.01, 47.05], [-3.77, 8.67, 47.0], [0.44, 2.47, 46.67], [0.56, 10.79, 46.57], [-5.69, 5.55, 45.88], [-5.99, 7.86, 45.87], [6.6, 5.61, 45.85], [-1.4, 1.91, 45.73], [-5.5, 5.01, 43.6], [2.46, 8.72, 43.48], [6.35, 4.78, 43.44], [-1.61, 8.67, 43.47], [4.67, 7.7, 42.77], [4.55, 5.58, 42.62], [0.4, 11.75, 42.47], [0.32, 1.88, 42.31], [-3.8, 4.98, 40.57], [-3.75, 8.65, 40.42], [0.42, 2.49, 40.27], [0.55, 10.8, 40.12], [-5.73, 5.57, 39.42], [2.22, 1.68, 39.44], [6.59, 5.63, 39.4], [-1.39, 1.92, 39.29], [-5.49, 4.95, 37.18], [2.31, 8.67, 36.97], [-1.95, 10.93, 37.06], [-1.61, 8.64, 37.02], [4.62, 7.66, 36.52], [4.51, 5.56, 36.25], [0.37, 11.88, 36.45], [0.27, 1.94, 35.77], [-3.9, 5.07, 34.02], [-4.55, 8.72, 34.18], [0.17, 2.5, 33.68], [0.54, 10.72, 34.18], [-5.99, 5.35, 32.93], [1.9, 1.55, 32.72], [6.72, 5.62, 33.38], [-1.72, 1.88, 32.97], [2.95, 5.04, 50.33], [2.39, 2.84, 49.41], [-1.76, 4.84, 49.88], [-1.73, 2.71, 49.24], [-3.63, 7.71, 49.38], [-3.64, 5.56, 49.15], [0.81, 5.39, 49.03], [0.27, 7.95, 48.69], [4.47, 5.01, 47.05], [4.47, 8.67, 47.0], [0.44, 8.66, 46.67], [0.56, 4.59, 46.57], [2.55, 5.55, 45.88], [2.25, 7.86, 45.87], [-1.64, 5.61, 45.85], [-1.4, 8.11, 45.73], [2.74, 5.01, 43.6], [2.46, 2.52, 43.48], [-1.9, 4.78, 43.44], [-1.61, 2.48, 43.47], [-3.58, 7.7, 42.77], [-3.69, 5.58, 42.62], [0.4, 5.55, 42.47], [0.32, 8.08, 42.31], [4.45, 4.98, 40.57], [4.5, 8.65, 40.42], [0.42, 8.68, 40.27], [0.55, 4.6, 40.12], [2.52, 5.57, 39.42], [2.22, 7.88, 39.44], [-1.66, 5.63, 39.4], [-1.39, 8.11, 39.29], [2.69, 4.94, 37.19], [2.42, 2.43, 37.0], [-1.95, 4.79, 36.93], [-1.62, 2.49, 37.02], [-3.59, 7.7, 36.26], [-3.75, 5.58, 36.1], [0.43, 5.32, 35.92], [0.22, 7.84, 35.88], [4.42, 4.93, 34.22], [4.3, 8.75, 34.25], [0.47, 8.6, 33.9], [0.56, 4.58, 33.48], [2.6, 5.57, 32.81], [2.27, 7.87, 33.04], [-1.69, 5.83, 33.04], [-1.21, 8.27, 32.62]], "largest_force_eV_per_A": 0.026}, "run_times": ["structure search with the learned potential PET-MAD and D3 (216 atoms): 785 s on 16 vCPUs (AMD EPYC).", "r²SCAN+rVV10 potentials and edges of a bulk crystal in our DFT code, 2 runs (8 to 16 atoms): 5 to 14 s each on 16 vCPUs (AMD EPYC).", "HSE06 band edges of a bulk crystal in our DFT code, 2 runs (8 to 16 atoms): 9 s each on 16 vCPUs (AMD EPYC).", "r²SCAN+rVV10 relaxation of a slab in our DFT code, 5 runs (96 to 216 atoms): 82 to 722 s each on 16 vCPUs (AMD EPYC).", "r²SCAN+rVV10 single point of a slab in our DFT code, 5 runs (96 to 216 atoms): 62 to 241 s each on 16 vCPUs (AMD EPYC, Intel Xeon)."]}